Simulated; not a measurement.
{"material": "Pnma CaH₂(001) on I4/mmm Bi₂O₂Te(112)", "family": "junctions of semiconductors and insulators", "design": {"substrate": "Bi2O2Te", "film": "CaH2", "fit": 1}, "method": "One abrupt interface between two stoichiometric slabs in vacuum, at 0 K, with the film strained to the substrate. Indices are on the axes of each space group's standard setting. Each crystal was relaxed beforehand in r²SCAN+rVV10 in VASP. The learned potential PET-MAD ranked its faces and endings, and with D3 chose the arrangement, and but for magnetic metals and some other magnets set the film's thinning and inner displacements and each slab's far face, which DFT holds as they are. r²SCAN+rVV10 in our DFT code (PAW, 480 eV, dipole correction) relaxed up to 6 Å on each side of the interface, and the same atoms of each slab alone, for up to three pairs of endings. The values are those of the pair with the highest work of separation less the cost of its two cuts, which is the potential's less what the bare slabs gain in DFT. Band edges are those of the unstrained bulk crystals in HSE06, plus any spin–orbit shift, lined up by the atoms' potentials in each slab's middle, and followed to the interface along any field there. The spin–orbit shifts of Bi₂O₂Te are HSE06's own, on that build. They're how far the whole zone's edges move, against the mean potential, when the coupling is turned on.", "check_against_measurements": {"summary": "The valence offsets were compared with published measurements on 103 pairs, whatever face was measured, and the conduction offsets on 40, many of them derived from measured gaps. They were 0.91 and 0.93 eV off (root mean square). Half of the valence offsets were within 0.38 eV, but 19 missed by over 1 eV, and the worst by 3.9 eV. Sorted afterwards, those with a face that is said to be made neutral by a partly filled plane, or with a warning of a field, did no better than predicting no change, and those with a gap of over 6 eV were about 1.2 eV off. The work and the dipole are unchecked. About a fifth of the library was added after this comparison: most of its magnets, ordered alloys and semimetals, every crystal of over 24 atoms, and those with Pr, Nd or a noble gas.", "properties": {"valence offset": {"bar": "missed, with a mean error in a change of 0.92 eV, against a bar of 0.35 and 1.76 for predicting no change", "least_change_taken_as_resolved": "0.95 eV"}, "conduction offset": {"bar": "missed, with a mean error in a change of 0.70 eV, against a bar of 0.35 and 1.42 for predicting no change", "least_change_taken_as_resolved": "0.95 eV"}}}, "known_limit": "Our DFT code often warns that a k-mesh, which is shifted off Γ, lacks the crystal's symmetry. For 107 bulk crystals with that warning, the HSE06 gaps were within 0.1 eV of VASP's. Its effect on the slabs is untested.", "warnings": ["Nothing tests how far the two crystals would react in time, or whether this interface could be grown. Other faces, endings or oxygen contents can give very different values."], "caution": "Some of these results are doubtful; see the notes after them.", "substrate": {"formula": "Bi2O2Te", "space_group": "I4/mmm", "lattice_lengths_A": [3.98, 3.98, 12.696], "face": "(112)", "cells_in_the_ending": 1, "outer_planes_before_relaxing": "Bi, O₂Te at 0.8 Å, Bi at 1.6 Å, Bi at 2.6 Å", "on_the_relaxed_bare_face": "each element's outermost atom lies at a depth of 0.0 Å for Bi, 0.3 Å for Te and 0.5 Å for O", "hse06_gap_eV": 0.1, "r2scan_rvv10_gap_without_spin_orbit_coupling_eV": 0.18, "spin_orbit_coupling_included": true, "bare_ionisation_energy_eV": 4.63, "bare_electron_affinity_eV": 4.53}, "film": {"formula": "CaH2", "space_group": "Pnma", "lattice_lengths_A": [5.885, 3.543, 6.763], "face": "(001)", "cells_in_the_ending": 1, "outer_planes_before_relaxing": "H, CaH at 0.6 Å, CaH at 1.8 Å, H at 2.4 Å", "on_the_relaxed_bare_face": "each element's outermost atom lies at a depth of 0.0 Å for H and 0.5 Å for Ca", "note": "The lattice lengths are the unstrained crystal's, and the bare levels the strained film's.", "hse06_gap_eV": 4.06, "r2scan_rvv10_gap_without_spin_orbit_coupling_eV": 3.54, "spin_orbit_coupling_included": false, "bare_ionisation_energy_eV": 5.07, "bare_electron_affinity_eV": 1.01}, "fit": "2 cells of CaH₂(001) on 1 of Bi₂O₂Te(112), with [100] along [1-10], in 39.1 Å² and 117 atoms; the film is strained by −2.0% and −4.4% in the plane and +1.7% along its normal", "values": {"valence_offset_eV": -1.51, "conduction_offset_eV": 2.45, "work_of_separation_J_per_m2": 1.11, "shortest_distance_across_A": 2.13, "interface_dipole_eV": -1.08, "alignment": "straddling (type I), with the lower conduction edge in Bi₂O₂Te and the higher valence edge in Bi₂O₂Te"}, "standard_errors": {}, "definitions": {"valence_offset_eV": "The film's valence edge less the substrate's.", "conduction_offset_eV": "The film's conduction edge less the substrate's.", "work_of_separation_J_per_m2": "The energy to part the interface into two relaxed slabs, with the film still strained.", "shortest_distance_across_A": "The shortest distance between an atom of the substrate and one of the film.", "interface_dipole_eV": "How far joining raises the film's levels against the substrate's, from where a common vacuum level puts them."}, "search": ["the learned potential PET-MAD, with D3's dispersion, relaxed 32 placings, and has a work of separation of 1.12 J/m² for this one", "Bi₂O₂Te ends, before relaxing and in one cell of its face, in Bi, O₂Te at 0.8 Å, Bi at 1.6 Å, Bi at 2.6 Å", "CaH₂ ends, before relaxing and in one cell of its face, in H, CaH at 0.6 Å, CaH at 1.8 Å, H at 2.4 Å"], "other_endings": [], "bonding": "shortest distance across 2.13 Å (H–Bi, the film's atom first); contacts within 1.17 times their covalent radii and 0.7 Å of both atoms' shortest: Ca–O 5.1 per nm² at 2.36–2.40 Å, Ca–Te 2.6 per nm² at 2.96 Å", "structure": {"cell_A": [[5.628, 0.0, 0.0], [0.0, 6.944, 0.0], [0.0, 0.0, 56.0]], "symbols": "Bi O O Te Bi Bi O O Te Bi Bi O O Te Bi Bi O O Te Bi Bi O O Te Bi Bi O O Te Bi Bi O O Te Bi Bi O O Te Bi Bi O O Te Bi H Ca H H Ca H H Ca H H Ca H H Ca H H Ca H H Ca H H Ca H H Ca H H Ca H H Ca H H Ca H H Ca H H Ca H H Ca H H Ca H H Ca H H Ca H H Ca H H Ca H H Ca H H Ca H H Ca H H Ca H", "substrate_atoms": 45, "positions_from_the_learned_potential_A": [[2.81, 0.49, 6.8], [4.14, 5.73, 7.24], [1.48, 5.73, 7.24], [5.62, 2.13, 7.06], [2.81, 4.11, 7.93], [5.63, 6.27, 8.76], [1.43, 4.5, 9.7], [4.2, 4.5, 9.7], [2.81, 1.05, 9.69], [5.63, 2.87, 10.43], [2.81, 5.06, 11.47], [4.22, 3.37, 12.26], [1.41, 3.37, 12.26], [0.0, 6.84, 12.26], [2.81, 1.68, 13.05], [0.0, 3.92, 14.04], [1.41, 2.23, 14.83], [4.22, 2.23, 14.83], [2.81, 5.7, 14.83], [5.63, 0.54, 15.62], [2.81, 2.78, 16.62], [4.22, 1.09, 17.41], [1.41, 1.09, 17.41], [0.0, 4.56, 17.41], [2.81, 6.34, 18.19], [0.0, 1.64, 19.19], [1.41, 6.89, 19.98], [4.22, 6.89, 19.98], [2.81, 3.42, 19.98], [5.63, 5.2, 20.77], [2.81, 0.5, 21.76], [4.22, 5.75, 22.55], [1.41, 5.75, 22.55], [0.0, 2.28, 22.55], [2.82, 4.06, 23.31], [0.01, 6.31, 24.31], [1.42, 4.62, 25.11], [4.21, 4.62, 25.13], [2.8, 1.16, 25.13], [0.02, 2.93, 25.95], [2.81, 5.13, 26.85], [4.19, 3.48, 27.72], [1.37, 3.5, 27.66], [0.01, 6.91, 27.59], [2.83, 1.89, 28.38], [1.58, 5.34, 49.2], [2.81, 3.61, 48.72], [5.01, 3.61, 48.69], [3.44, 5.34, 47.53], [0.01, 5.34, 47.38], [1.57, 3.61, 46.81], [4.4, 3.61, 45.89], [2.81, 5.34, 45.44], [0.59, 5.35, 45.16], [2.28, 3.6, 44.2], [0.07, 3.61, 43.91], [4.1, 5.34, 43.47], [1.28, 5.34, 42.48], [2.88, 3.61, 42.04], [5.09, 3.61, 41.75], [3.41, 5.34, 40.77], [5.62, 5.34, 40.47], [1.59, 3.61, 40.04], [4.4, 3.61, 39.04], [2.8, 5.34, 38.61], [0.6, 5.35, 38.31], [2.28, 3.6, 37.33], [0.07, 3.61, 37.04], [4.1, 5.34, 36.6], [1.28, 5.34, 35.6], [2.88, 3.61, 35.17], [5.09, 3.61, 34.92], [3.4, 5.36, 33.94], [5.61, 5.3, 33.61], [1.61, 3.6, 33.24], [4.29, 3.61, 32.38], [2.83, 5.32, 31.77], [0.72, 5.15, 31.36], [2.32, 3.19, 30.02], [5.61, 3.74, 29.6], [4.25, 5.37, 30.15], [1.58, 1.87, 49.2], [2.81, 0.13, 48.72], [5.01, 0.13, 48.69], [3.44, 1.87, 47.53], [0.01, 1.87, 47.38], [1.57, 0.14, 46.81], [4.4, 0.14, 45.89], [2.81, 1.87, 45.44], [0.59, 1.87, 45.16], [2.28, 0.13, 44.2], [0.07, 0.14, 43.91], [4.1, 1.87, 43.47], [1.28, 1.87, 42.48], [2.88, 0.14, 42.04], [5.09, 0.13, 41.75], [3.41, 1.87, 40.77], [5.62, 1.87, 40.47], [1.59, 0.14, 40.04], [4.4, 0.14, 39.04], [2.8, 1.87, 38.61], [0.6, 1.87, 38.31], [2.28, 0.13, 37.33], [0.07, 0.14, 37.04], [4.1, 1.87, 36.6], [1.28, 1.87, 35.6], [2.88, 0.14, 35.17], [5.11, 0.12, 34.89], [3.4, 1.86, 33.97], [5.59, 1.9, 33.64], [1.54, 0.13, 33.09], [4.36, 0.15, 32.39], [2.79, 1.91, 31.85], [0.6, 2.05, 31.46], [2.28, 0.22, 30.5], [0.02, 0.13, 30.55], [4.28, 1.87, 30.02]], "relaxed_positions_A": [[2.81, 0.49, 6.8], [4.14, 5.73, 7.24], [1.48, 5.73, 7.24], [5.62, 2.13, 7.06], [2.81, 4.11, 7.93], [5.63, 6.27, 8.76], [1.43, 4.5, 9.7], [4.2, 4.5, 9.7], [2.81, 1.05, 9.69], [5.63, 2.87, 10.43], [2.81, 5.06, 11.47], [4.22, 3.37, 12.26], [1.41, 3.37, 12.26], [0.0, 6.84, 12.26], [2.81, 1.68, 13.05], [0.0, 3.92, 14.04], [1.41, 2.23, 14.83], [4.22, 2.23, 14.83], [2.81, 5.7, 14.83], [5.63, 0.54, 15.62], [2.81, 2.78, 16.62], [4.22, 1.09, 17.41], [1.41, 1.09, 17.41], [0.0, 4.56, 17.41], [2.81, 6.34, 18.19], [0.0, 1.64, 19.19], [1.41, 6.89, 19.98], [4.22, 6.89, 19.98], [2.81, 3.42, 19.98], [5.63, 5.2, 20.77], [2.81, 0.5, 21.76], [4.22, 5.75, 22.55], [1.41, 5.75, 22.55], [0.0, 2.28, 22.55], [2.83, 4.06, 23.34], [0.01, 6.34, 24.31], [1.43, 4.63, 25.13], [4.21, 4.62, 25.15], [2.8, 1.13, 25.11], [0.03, 2.95, 25.99], [2.82, 5.15, 26.86], [4.2, 3.48, 27.73], [1.39, 3.52, 27.68], [0.01, 6.92, 27.6], [2.86, 1.9, 28.44], [1.56, 5.35, 49.26], [2.79, 3.62, 48.78], [5.0, 3.61, 48.75], [3.43, 5.35, 47.59], [-0.01, 5.35, 47.43], [1.56, 3.62, 46.86], [4.38, 3.62, 45.95], [2.79, 5.35, 45.49], [0.57, 5.35, 45.22], [2.26, 3.61, 44.26], [0.05, 3.62, 43.97], [4.08, 5.35, 43.53], [1.27, 5.35, 42.53], [2.87, 3.62, 42.1], [5.07, 3.61, 41.81], [3.4, 5.35, 40.82], [5.6, 5.35, 40.53], [1.57, 3.62, 40.09], [4.39, 3.62, 39.1], [2.79, 5.35, 38.66], [0.58, 5.36, 38.37], [2.26, 3.61, 37.39], [0.05, 3.62, 37.09], [4.08, 5.35, 36.66], [1.27, 5.35, 35.66], [2.87, 3.62, 35.23], [5.08, 3.62, 34.96], [3.37, 5.37, 33.96], [5.6, 5.31, 33.64], [1.6, 3.61, 33.26], [4.28, 3.63, 32.38], [2.82, 5.35, 31.78], [0.7, 5.16, 31.35], [2.3, 3.19, 30.04], [5.61, 3.76, 29.6], [4.22, 5.38, 30.14], [1.56, 1.88, 49.26], [2.79, 0.14, 48.78], [5.0, 0.14, 48.75], [3.43, 1.88, 47.59], [-0.01, 1.88, 47.43], [1.56, 0.14, 46.86], [4.38, 0.14, 45.95], [2.79, 1.88, 45.49], [0.57, 1.88, 45.22], [2.26, 0.14, 44.26], [0.05, 0.15, 43.97], [4.08, 1.88, 43.53], [1.27, 1.87, 42.53], [2.87, 0.14, 42.1], [5.07, 0.14, 41.81], [3.4, 1.88, 40.82], [5.6, 1.88, 40.53], [1.57, 0.15, 40.09], [4.39, 0.15, 39.1], [2.79, 1.88, 38.66], [0.58, 1.88, 38.37], [2.26, 0.14, 37.39], [0.05, 0.15, 37.09], [4.08, 1.88, 36.66], [1.27, 1.87, 35.66], [2.87, 0.14, 35.23], [5.1, 0.13, 34.93], [3.38, 1.87, 34.0], [5.58, 1.91, 33.67], [1.51, 0.15, 33.08], [4.36, 0.16, 32.39], [2.76, 1.93, 31.88], [0.58, 2.07, 31.48], [2.28, 0.27, 30.47], [0.01, 0.16, 30.55], [4.27, 1.91, 30.04]], "largest_force_eV_per_A": 0.016}, "notes_on_the_results": {"warnings": ["Spin–orbit coupling may close or invert Bi₂O₂Te's gap, so its edges may be out by a few tenths of an eV.", "The comparison with measurements had no search of the whole zone, and took every spin–orbit shift from r²SCAN, so it doesn't test how the edges of Bi₂O₂Te and CaH₂ are found here."]}, "run_times": ["structure search with the learned potential PET-MAD and D3 (117 atoms): 288 s on 16 vCPUs (AMD EPYC).", "r²SCAN+rVV10 potentials and edges of a bulk crystal in our DFT code, 2 runs (5 to 12 atoms): 4 to 5 s each on 16 vCPUs (AMD EPYC, Intel Xeon).", "HSE06 band edges of a bulk crystal in our DFT code, 2 runs (5 to 12 atoms): 5 to 6 s each on 16 vCPUs (AMD EPYC).", "r²SCAN+rVV10 relaxation of a slab in our DFT code, 3 runs (45 to 117 atoms): 70 to 389 s each on 16 vCPUs (Intel Xeon).", "r²SCAN+rVV10 single point of a slab in our DFT code, 3 runs (45 to 117 atoms): 37 to 170 s each on 16 vCPUs (Intel Xeon).", "HSE06 band edges of Bi₂O₂Te, at listed points and over the zone, in our DFT code (5 atoms): 12 s on 16 vCPUs (AMD EPYC).", "HSE06 band edges of Bi₂O₂Te over the zone, without and with spin–orbit coupling, each started from r²SCAN, in our DFT code (5 atoms): 234 s on 16 vCPUs (Intel Xeon).", "HSE06 band edges of CaH₂, at listed points and over the zone, in our DFT code (12 atoms): 12 s on 16 vCPUs (AMD EPYC)."]}